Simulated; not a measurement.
{"step": "CH2CHCH* → CHCHCH* + H*", "face": "Mo(110)", "method": "r²SCAN+rVV10 single points in two plane-wave PAW programs, our DFT code and VASP 6.6.1 (at 600 eV, mostly on its GW or hard potentials, with real-space projectors and from a rough start in RPBE), on a saddle and the minima on its two sides, as rev-vdW-DF2 made them from a learned potential's path. They share the slab of 64 atoms, the k-mesh and the smearing. Both values are without spin, so that they can be compared. rev-vdW-DF2 found no moment at the saddle, though r²SCAN may have a lower, magnetic state. The minima needn't be the lowest states of the reactants and products, and a star marks what is adsorbed. This tests the programs, and says nothing of the functional's own error.", "bonded": {"before": "C to 3 Mo; H to 1 Mo (×2); C to 1 Mo; C to 2 Mo", "top": "C to 3 Mo; H to 1 Mo (×2); C to 1 Mo; C to 2 Mo", "after": "C to 3 Mo (×2); C to 1 Mo; H to 3 Mo"}, "top_above_the_minimum_before_it_eV": {"our DFT code": 0.35, "VASP": 0.348, "difference": "0.002 eV, 0.6% of their mean size"}, "top_above_the_minimum_after_it_eV": {"our DFT code": 0.73, "VASP": 0.731, "difference": "0.001 eV, 0.1% of their mean size"}, "run_times": ["r²SCAN+rVV10 single point on a slab in our DFT code, with a search for lower electronic states, 3 runs (71 atoms): 169 to 236 s each on 16 vCPUs (AMD EPYC)."]}